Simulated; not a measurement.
{"formula": "LaZn3N3", "space_group": "P6_3/mmc", "property": "band gap", "method": {"name": "HSE06, without phonons or spin–orbit coupling, but for the values that name the coupling", "program": "dft", "known_error": "In our tests on 150 semiconductors to which it gave 1 to 4 eV, HSE06 missed the measured gap by 0.3 eV on average, and was up to about 1 eV too narrow in ionic ones."}, "values": {"band_gap_eV": 1.89, "gap_type": "direct", "valence_top_at": "Γ", "conduction_bottom_at": "Γ", "least_direct_gap_eV": 1.89, "band_gap_with_spin_orbit_eV": 1.88}, "structure": {"cell": {"a": 3.494, "c": 17.623}, "sites": [["La", "2a", 0, 0, 0], ["Zn", "2c", "1/3", "2/3", 0.25], ["Zn", "4f", "1/3", "2/3", 0.6367], ["N", "2d", "1/3", "2/3", 0.75], ["N", "4f", "1/3", "2/3", 0.0876]], "relaxed_in": "r²SCAN", "starting_structure": "a guess, made by putting other elements into a structure that a learned potential had relaxed, and scaling its cell"}, "ground_state": {"method": "r²SCAN", "program": "dft", "energy_above_hull_meV_per_atom": 14, "band_gap_eV": 1.08, "magnetic_order": "none"}, "notes_on_the_results": {"notes": ["The gap with spin–orbit coupling is HSE06's, less the 0.01 eV that the coupling takes from the gap in r²SCAN on this structure."]}, "run_times": {"this_property": ["HSE06 single point (14 atoms, 128 k-points): 18 s on 16 vCPUs (AMD EPYC).", "r²SCAN+SOC single point with band energies (14 atoms, 98 k-points, with a search for the band edges over many further k-points): 12 s on 16 vCPUs (AMD EPYC).", "Together these used 8.0 vCPU-minutes.", "Of these, the runs added for a study of the band edges with spin–orbit coupling (methods run: r²SCAN+SOC) used 3.2 vCPU-minutes.", "A calculation may also rest on runs that weren't added for it."]}}